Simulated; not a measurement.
{"material": "R-3m PtTe(0001) on P6₃/mmc WS₂(0001)", "family": "metals on semiconductors and insulators", "design": {"substrate": "WS2", "film": "PtTe", "fit": 1}, "method": "One abrupt interface between two stoichiometric slabs in vacuum, at 0 K, with the film strained to the substrate. Indices are on the axes of each space group's standard setting. Each crystal was relaxed beforehand in r²SCAN+rVV10 in VASP. The learned potential PET-MAD ranked its faces and endings, and with D3 chose the arrangement, and but for magnetic metals and some other magnets set the film's thinning and inner displacements and each slab's far face, which DFT holds as they are. r²SCAN+rVV10 in our DFT code (PAW, 480 eV, dipole correction) relaxed up to 6 Å on each side of the interface, and the same atoms of each slab alone, for up to three pairs of endings. The values are those of the pair with the highest work of separation less the cost of its two cuts, which is the potential's less what the bare slabs gain in DFT. Band edges are those of the unstrained bulk crystals in HSE06, plus any spin–orbit shift from r²SCAN in VASP, lined up by the atoms' potentials in each slab's middle, and followed to the interface along any field there.", "check_against_measurements": {"summary": "The barriers were compared with published measurements on 249 pairs, whatever face was measured and with a pair's two barriers related by its measured gap, and were 0.45 eV off for electrons and 0.53 for holes (root mean square), with the largest misses on wide gaps. Their differences between two substrates under one metal beat predicting none, though for electrons only narrowly without the gaps of over 5 eV, but those between two metals on one substrate didn't: they were 0.44 eV off against 0.38, though 70% of those measured at 0.2 eV or more had the right sign. The works were compared with those of 62 pairs, mostly from liquid drops on ceramics or glass and then raised by 28% (the median by which the solid metals' calculated surface energies exceed their liquids' measured surface tensions), and were 0.76 J/m² too high on average, most of all on nitrides, SiC and diamond, and their differences were worse than predicting none (1.04 against 0.54 J/m²). The dipole is unchecked. Where two metals' barriers were calculated to differ by 0.65 eV or more, the measured difference was typically a third of that, so a ranking of metals is the calculation's, and may not hold in real contacts. The 25 electron barriers that were calculated at 0.6 eV or less, with 1.5 eV or more for holes, were 0.5 eV too low on average. About a fifth of the library was added after this comparison: most of its magnets, ordered alloys and semimetals, every crystal of over 24 atoms, and those with Pr, Nd or a noble gas. Eleven electron barriers with those metals, seven of them Cr's, were then 0.77 eV off, or 0.43 without Cr on BN, which was 2.2 eV too low. Three more were stopped unfinished.", "properties": {"electron barrier": {"bar": "missed, with an error in a change of substrate of 0.63 eV, against a bar of 0.40 and 1.31 for predicting no change", "least_change_taken_as_resolved": "0.65 eV"}, "hole barrier": {"bar": "missed, with an error in a change of substrate of 0.80 eV, against a bar of 0.40 and 1.71 for predicting no change", "least_change_taken_as_resolved": "0.8 eV"}}, "failed": {"a barrier's change between two metals on one substrate": "an error of 0.44 eV, against a bar of 0.40 and 0.38 for predicting no change", "work of separation": "an error in a change of 1.04 J/m², against a bar of 0.45 and 0.54 for predicting no change"}}, "known_limit": "Against measurements of liquid metals on crystals with a gap, this method's works of separation did worse than predicting no change. They are those of ideal, clean faces, and can be many times the measured ones, above all on diamond, SiC and nitrides.", "warnings": ["Nothing tests how far the two crystals would react in time, or whether this interface could be grown. Other faces, endings or oxygen contents can give very different values."], "substrate": {"formula": "WS2", "space_group": "P6_3/mmc", "lattice_lengths_A": [3.167, 3.167, 12.419], "face": "(0001)", "cells_in_the_ending": 1, "outer_planes_before_relaxing": "S, W at 1.6 Å", "on_the_relaxed_bare_face": "each element's outermost atom lies at a depth of 0.0 Å for S and 1.6 Å for W", "hse06_gap_eV": 1.5, "r2scan_rvv10_gap_without_spin_orbit_coupling_eV": 1.11, "spin_orbit_coupling_included": true, "bare_ionisation_energy_eV": 5.46, "bare_electron_affinity_eV": 3.95}, "film": {"formula": "PtTe", "space_group": "R-3m", "lattice_lengths_A": [3.96, 3.96, 20.328], "face": "(0001)", "cells_in_the_ending": 1, "outer_planes_before_relaxing": "Te, Pt at 1.2 Å, Pt at 2.7 Å", "on_the_relaxed_bare_face": "each element's outermost atom lies at a depth of 0.0 Å for Te and 1.1 Å for Pt", "note": "The lattice lengths are the unstrained crystal's, and the bare levels the strained film's.", "bare_work_function_eV": 4.87}, "fit": "7 cells of PtTe(0001) on 12 of WS₂(0001), with [41-50] along [1-100], in 104.3 Å² and 200 atoms; the film is strained by +4.7% and +4.7% in the plane and −5.4% along its normal", "values": {"electron_barrier_eV": 0.95, "hole_barrier_eV": 0.56, "work_of_separation_J_per_m2": 0.34, "shortest_distance_across_A": 3.41, "interface_dipole_eV": -0.03}, "standard_errors": {}, "definitions": {"electron_barrier_eV": "The substrate's conduction edge less the Fermi level.", "hole_barrier_eV": "The Fermi level less the substrate's valence edge.", "work_of_separation_J_per_m2": "The energy to part the interface into two relaxed slabs, with the film still strained.", "shortest_distance_across_A": "The shortest distance between an atom of the substrate and one of the film.", "interface_dipole_eV": "How far joining raises the film's levels against the substrate's, from where a common vacuum level puts them."}, "search": ["the learned potential PET-MAD, with D3's dispersion, relaxed 32 placings, and has a work of separation of 0.42 J/m² for this one", "WS₂ ends, before relaxing and in one cell of its face, in S, W at 1.6 Å", "PtTe ends, before relaxing and in one cell of its face, in Te, Pt at 1.2 Å, Pt at 2.7 Å"], "other_endings": [], "bonding": "shortest distance across 3.41 Å (Te–S, the film's atom first); contacts within 1.17 times their covalent radii and 0.7 Å of both atoms' shortest: none", "structure": {"cell_A": [[0.0, 10.972, 0.0], [-9.502, -5.486, 0.0], [0.0, 0.0, 48.0]], "symbols": "S W S S W S S W S S W S S W S S W S S W S S W S S W S S W S S W S S W S S W S S W S S W S S W S S W S S W S S W S S W S S W S S W S S W S S W S S W S S W S S W S S W S S W S S W S S W S S W S S W S S W S S W S S W S S W S S W S S W S S W S S W S S W S S W S S W S S W S S W S S W S S W S Te Pt Pt Te Te Pt Pt Te Te Pt Pt Te Te Pt Pt Te Te Pt Pt Te Te Pt Pt Te Te Pt Pt Te Te Pt Pt Te Te Pt Pt Te Te Pt Pt Te Te Pt Pt Te Te Pt Pt Te Te Pt Pt Te Te Pt Pt Te", "substrate_atoms": 144, "positions_from_the_learned_potential_A": [[-6.33, -1.83, 6.57], [-7.92, -0.92, 8.13], [-6.33, -1.83, 9.7], [-7.92, -0.91, 12.75], [-6.33, -1.83, 14.31], [-7.92, -0.91, 15.87], [-6.33, -1.83, 18.96], [-7.92, -0.91, 20.52], [-6.33, -1.83, 22.08], [-7.92, -0.92, 25.13], [-6.34, -1.83, 26.71], [-7.93, -0.89, 28.26], [-3.17, 9.14, 6.57], [-4.75, -0.92, 8.13], [-3.17, 9.14, 9.7], [-4.75, -0.91, 12.75], [-3.17, -1.83, 14.31], [-4.75, -0.91, 15.87], [-3.17, -1.83, 18.96], [-4.75, -0.91, 20.52], [-3.17, -1.83, 22.08], [-4.75, -0.92, 25.14], [-3.17, -1.82, 26.71], [-4.76, -0.9, 28.27], [-4.75, 0.91, 6.57], [-6.34, 1.83, 8.13], [-4.75, 0.91, 9.7], [-6.33, 1.83, 12.75], [-4.75, 0.91, 14.31], [-6.33, 1.83, 15.87], [-4.75, 0.91, 18.96], [-6.33, 1.83, 20.52], [-4.75, 0.91, 22.08], [-6.33, 1.83, 25.11], [-4.75, 0.91, 26.69], [-6.35, 1.84, 28.23], [-6.33, 3.66, 6.57], [-7.92, 4.57, 8.13], [-6.33, 3.66, 9.7], [-7.92, 4.57, 12.75], [-6.33, 3.66, 14.31], [-7.92, 4.57, 15.87], [-6.33, 3.66, 18.96], [-7.92, 4.57, 20.52], [-6.33, 3.66, 22.08], [-7.92, 4.58, 25.11], [-6.33, 3.66, 26.67], [-7.91, 4.57, 28.23], [-1.58, 0.91, 6.57], [-3.17, 1.83, 8.13], [-1.58, 0.91, 9.7], [-3.17, 1.83, 12.75], [-1.58, 0.91, 14.31], [-3.17, 1.83, 15.87], [-1.58, 0.91, 18.96], [-3.17, 1.83, 20.52], [-1.58, 0.91, 22.08], [-3.16, 1.83, 25.14], [-1.58, 0.92, 26.71], [-3.18, 1.83, 28.26], [-3.17, 3.66, 6.57], [-4.75, 4.57, 8.13], [-3.17, 3.66, 9.7], [-4.75, 4.57, 12.75], [-3.17, 3.66, 14.31], [-4.75, 4.57, 15.87], [-3.17, 3.66, 18.96], [-4.75, 4.57, 20.52], [-3.17, 3.66, 22.08], [-4.74, 4.58, 25.13], [-3.17, 3.66, 26.7], [-4.76, 4.56, 28.25], [-4.75, 6.4, 6.57], [-6.34, 7.31, 8.13], [-4.75, 6.4, 9.7], [-6.33, 7.31, 12.75], [-4.75, 6.4, 14.31], [-6.33, 7.31, 15.87], [-4.75, 6.4, 18.96], [-6.33, 7.31, 20.52], [-4.75, 6.4, 22.08], [-6.33, -3.65, 25.14], [-4.75, 6.4, 26.71], [-6.34, 7.31, 28.27], [-7.92, 6.4, 6.57], [-0.0, 1.83, 8.13], [-7.92, 6.4, 9.7], [-0.0, 1.83, 12.75], [-7.92, -4.57, 14.31], [-0.0, 1.83, 15.87], [-7.92, -4.57, 18.96], [-0.0, 1.83, 20.52], [-7.92, -4.57, 22.08], [-0.0, 1.84, 25.14], [-7.92, -4.57, 26.7], [-9.5, -3.65, 28.27], [-9.5, -1.83, 6.57], [-1.58, 4.57, 8.13], [-9.5, -1.83, 9.7], [-1.58, 4.57, 12.75], [-0.0, 3.66, 14.31], [-1.58, 4.57, 15.87], [-0.0, 3.66, 18.96], [-1.58, 4.57, 20.52], [-0.0, 3.66, 22.08], [-1.58, 4.58, 25.14], [-0.0, 3.66, 26.71], [-1.59, 4.58, 28.27], [-1.58, 6.4, 6.57], [-3.17, 7.31, 8.13], [-1.58, 6.4, 9.7], [-3.17, 7.31, 12.75], [-1.58, 6.4, 14.31], [-3.17, 7.31, 15.87], [-1.58, 6.4, 18.96], [-3.17, 7.31, 20.52], [-1.58, 6.4, 22.08], [-3.17, 7.32, 25.15], [-1.59, 6.41, 26.7], [-3.17, 7.32, 28.28], [-7.92, 0.91, 6.57], [-0.0, 7.31, 8.13], [-7.92, 0.91, 9.7], [-0.0, 7.31, 12.75], [-7.92, 0.91, 14.31], [-0.0, 7.31, 15.87], [-7.92, 0.91, 18.96], [-0.0, 7.31, 20.52], [-7.92, 0.91, 22.08], [-0.01, 7.32, 25.12], [-7.93, 0.92, 26.68], [-9.5, 1.85, 28.24], [-9.5, 3.66, 6.57], [-1.58, 10.06, 8.13], [-9.5, 3.66, 9.7], [-1.58, 10.06, 12.75], [-0.0, 9.14, 14.31], [-1.58, 10.06, 15.87], [-0.0, 9.14, 18.96], [-1.58, 10.06, 20.52], [-0.0, 9.14, 22.08], [-1.6, -0.9, 25.14], [-0.0, 9.15, 26.68], [-1.57, -0.91, 28.26], [-2.19, 4.92, 41.43], [-4.46, 5.7, 40.32], [-2.65, 7.27, 38.91], [-4.91, 8.05, 37.76], [-4.47, 5.69, 35.09], [-2.67, 7.26, 33.95], [-2.22, 4.9, 32.55], [-4.47, 5.72, 31.44], [-7.62, 0.22, 41.43], [-0.38, 6.49, 40.32], [-8.08, 2.57, 38.91], [-0.84, 8.84, 37.76], [-0.4, 6.49, 35.09], [-8.08, 2.56, 33.95], [-7.63, 0.21, 32.54], [-0.41, 6.45, 31.45], [-8.98, -3.7, 41.43], [-1.74, 2.57, 40.32], [-9.44, -1.35, 38.91], [-2.2, 4.92, 37.76], [-1.75, 2.56, 35.09], [-9.45, -1.34, 33.95], [-8.99, -3.68, 32.55], [-1.75, 2.57, 31.43], [-3.55, 1.0, 41.43], [-5.81, 1.78, 40.32], [-4.01, 3.35, 38.91], [-6.27, 4.13, 37.76], [-5.83, 1.78, 35.1], [-4.02, 3.33, 33.95], [-3.53, 0.98, 32.54], [-5.8, 1.78, 31.48], [-4.91, 8.05, 41.43], [-7.17, -2.14, 40.32], [-5.36, -0.57, 38.91], [-7.63, 0.21, 37.76], [-7.18, -2.13, 35.09], [-5.37, -0.56, 33.95], [-4.92, 8.06, 32.55], [-7.18, -2.14, 31.43], [-6.27, 4.13, 41.43], [-8.53, 4.92, 40.32], [-6.72, 6.48, 38.91], [-8.99, -3.7, 37.76], [-8.53, 4.92, 35.1], [-6.73, 6.49, 33.95], [-6.28, 4.15, 32.54], [-8.57, 4.93, 31.47], [-0.84, 8.84, 41.43], [-3.1, -1.35, 40.32], [-1.29, 0.21, 38.91], [-3.56, 1.0, 37.76], [-3.1, -1.35, 35.09], [-1.28, 0.2, 33.95], [-0.86, 8.81, 32.54], [-3.11, -1.36, 31.43]], "relaxed_positions_A": [[-6.33, -1.83, 6.57], [-7.92, -0.92, 8.13], [-6.33, -1.83, 9.7], [-7.92, -0.91, 12.75], [-6.33, -1.83, 14.31], [-7.92, -0.91, 15.87], [-6.33, -1.83, 18.96], [-7.92, -0.91, 20.52], [-6.33, -1.83, 22.08], [-7.92, -0.93, 25.13], [-6.34, -1.83, 26.71], [-7.93, -0.89, 28.26], [-3.17, 9.14, 6.57], [-4.75, -0.92, 8.13], [-3.17, 9.14, 9.7], [-4.75, -0.91, 12.75], [-3.17, -1.83, 14.31], [-4.75, -0.91, 15.87], [-3.17, -1.83, 18.96], [-4.75, -0.91, 20.52], [-3.17, -1.83, 22.08], [-4.75, -0.92, 25.14], [-3.17, -1.82, 26.72], [-4.76, -0.9, 28.27], [-4.75, 0.91, 6.57], [-6.34, 1.83, 8.13], [-4.75, 0.91, 9.7], [-6.33, 1.83, 12.75], [-4.75, 0.91, 14.31], [-6.33, 1.83, 15.87], [-4.75, 0.91, 18.96], [-6.33, 1.83, 20.52], [-4.75, 0.91, 22.08], [-6.33, 1.82, 25.1], [-4.76, 0.91, 26.69], [-6.35, 1.84, 28.22], [-6.33, 3.66, 6.57], [-7.92, 4.57, 8.13], [-6.33, 3.66, 9.7], [-7.92, 4.57, 12.75], [-6.33, 3.66, 14.31], [-7.92, 4.57, 15.87], [-6.33, 3.66, 18.96], [-7.92, 4.57, 20.52], [-6.33, 3.66, 22.08], [-7.92, 4.59, 25.11], [-6.34, 3.66, 26.66], [-7.91, 4.56, 28.22], [-1.58, 0.91, 6.57], [-3.17, 1.83, 8.13], [-1.58, 0.91, 9.7], [-3.17, 1.83, 12.75], [-1.58, 0.91, 14.31], [-3.17, 1.83, 15.87], [-1.58, 0.91, 18.96], [-3.17, 1.83, 20.52], [-1.58, 0.91, 22.08], [-3.17, 1.83, 25.14], [-1.59, 0.92, 26.71], [-3.18, 1.83, 28.26], [-3.17, 3.66, 6.57], [-4.75, 4.57, 8.13], [-3.17, 3.66, 9.7], [-4.75, 4.57, 12.75], [-3.17, 3.66, 14.31], [-4.75, 4.57, 15.87], [-3.17, 3.66, 18.96], [-4.75, 4.57, 20.52], [-3.17, 3.66, 22.08], [-4.74, 4.58, 25.12], [-3.17, 3.66, 26.7], [-4.77, 4.56, 28.25], [-4.75, 6.4, 6.57], [-6.34, 7.31, 8.13], [-4.75, 6.4, 9.7], [-6.33, 7.31, 12.75], [-4.75, 6.4, 14.31], [-6.33, 7.31, 15.87], [-4.75, 6.4, 18.96], [-6.33, 7.31, 20.52], [-4.75, 6.4, 22.08], [-6.33, -3.65, 25.14], [-4.75, 6.4, 26.71], [-6.34, 7.31, 28.27], [-7.92, 6.4, 6.57], [-0.0, 1.83, 8.13], [-7.92, 6.4, 9.7], [0.0, 1.83, 12.75], [-7.92, -4.57, 14.31], [0.0, 1.83, 15.87], [-7.92, -4.57, 18.96], [0.0, 1.83, 20.52], [-7.92, -4.57, 22.08], [-0.01, 1.83, 25.14], [-7.92, -4.57, 26.69], [-9.5, -3.66, 28.27], [-9.5, -1.83, 6.57], [-1.58, 4.57, 8.13], [-9.5, -1.83, 9.7], [-1.58, 4.57, 12.75], [0.0, 3.66, 14.31], [-1.58, 4.57, 15.87], [0.0, 3.66, 18.96], [-1.58, 4.57, 20.52], [0.0, 3.66, 22.08], [-1.58, 4.58, 25.14], [-0.0, 3.66, 26.71], [-1.59, 4.58, 28.27], [-1.58, 6.4, 6.57], [-3.17, 7.31, 8.13], [-1.58, 6.4, 9.7], [-3.17, 7.31, 12.75], [-1.58, 6.4, 14.31], [-3.17, 7.31, 15.87], [-1.58, 6.4, 18.96], [-3.17, 7.31, 20.52], [-1.58, 6.4, 22.08], [-3.17, 7.32, 25.15], [-1.59, 6.41, 26.7], [-3.17, 7.32, 28.28], [-7.92, 0.91, 6.57], [-0.0, 7.31, 8.13], [-7.92, 0.91, 9.7], [0.0, 7.31, 12.75], [-7.92, 0.91, 14.31], [0.0, 7.31, 15.87], [-7.92, 0.91, 18.96], [0.0, 7.31, 20.52], [-7.92, 0.91, 22.08], [-0.02, 7.32, 25.12], [-7.93, 0.92, 26.67], [-9.49, 1.85, 28.24], [-9.5, 3.66, 6.57], [-1.58, 10.06, 8.13], [-9.5, 3.66, 9.7], [-1.58, 10.06, 12.75], [0.0, 9.14, 14.31], [-1.58, 10.06, 15.87], [0.0, 9.14, 18.96], [-1.58, 10.06, 20.52], [0.0, 9.14, 22.08], [-1.6, -0.9, 25.14], [-0.0, 9.15, 26.68], [-1.57, -0.91, 28.27], [-2.28, 4.97, 41.56], [-4.54, 5.76, 40.45], [-2.73, 7.32, 39.04], [-5.0, 8.11, 37.89], [-4.46, 5.68, 35.21], [-2.67, 7.25, 34.04], [-2.22, 4.91, 32.66], [-4.47, 5.72, 31.54], [-7.71, 0.27, 41.56], [-0.47, 6.54, 40.45], [-8.16, 2.62, 39.04], [-0.93, 8.89, 37.89], [-0.39, 6.48, 35.21], [-8.09, 2.56, 34.05], [-7.63, 0.22, 32.65], [-0.4, 6.46, 31.55], [-9.07, -3.65, 41.56], [-1.83, 2.62, 40.45], [-9.52, -1.3, 39.04], [-2.28, 4.97, 37.89], [-1.74, 2.55, 35.21], [-9.46, -1.35, 34.05], [-8.99, -3.68, 32.66], [-1.74, 2.57, 31.52], [-3.64, 1.06, 41.56], [-5.9, 1.84, 40.45], [-4.09, 3.41, 39.04], [-6.36, 4.19, 37.89], [-5.82, 1.76, 35.23], [-4.03, 3.33, 34.05], [-3.53, 0.99, 32.65], [-5.79, 1.78, 31.58], [-4.99, 8.11, 41.56], [-7.26, -2.08, 40.45], [-5.45, -0.51, 39.04], [-7.71, 0.27, 37.89], [-7.17, -2.15, 35.21], [-5.37, -0.57, 34.05], [-4.92, 8.07, 32.65], [-7.17, -2.13, 31.53], [-6.35, 4.19, 41.56], [-8.61, 4.97, 40.45], [-6.81, 6.54, 39.04], [-9.07, -3.65, 37.89], [-8.52, 4.9, 35.22], [-6.73, 6.49, 34.05], [-6.27, 4.15, 32.65], [-8.56, 4.93, 31.57], [-0.92, 8.89, 41.56], [-3.18, -1.3, 40.45], [-1.38, 0.27, 39.04], [-3.64, 1.05, 37.89], [-3.1, -1.37, 35.21], [-1.28, 0.2, 34.05], [-0.85, 8.82, 32.65], [-3.1, -1.36, 31.53]], "largest_force_eV_per_A": 0.02}, "run_times": ["structure search with the learned potential PET-MAD and D3 (200 atoms): 212 s on 16 vCPUs (Intel Xeon).", "r²SCAN+rVV10 potentials and edges of a bulk crystal in our DFT code (6 atoms): 7 s on 16 vCPUs (AMD EPYC).", "HSE06 band edges of a bulk crystal in our DFT code (6 atoms): 10 s on 16 vCPUs (AMD EPYC).", "r²SCAN+rVV10 relaxation of a slab in our DFT code, 3 runs (56 to 200 atoms): 69 to 713 s each on 16 vCPUs (AMD EPYC, Intel Xeon).", "r²SCAN+rVV10 single point of a slab in our DFT code (200 atoms): 563 s on 60 vCPUs (Intel Xeon).", "r²SCAN+rVV10 single point of a slab in our DFT code, 2 runs (56 to 144 atoms): 143 to 453 s each on 16 vCPUs (Intel Xeon)."]}